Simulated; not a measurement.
{"series": "Interstitials at the I2 stacking fault on (0 0 0 1) in wurtzite InN", "what_changes": "the guest", "about": "These values are gathered from the members' own records, and the series may have further members that aren't given here. A pair of members is compared in the methods that have both. The methods disagree on it if two put it in opposite orders, each by more than any stated margin, and it's otherwise too close to tell if one is within that margin. Signs are counted likewise. A percentage is null where the mean size is within the margin. Agreement between methods doesn't show that they're right.", "quantities": [{"quantity": "the segregation energy on the lowest site found in the fault's own layers, in eV", "methods_and_checks": [{"for": ["interstitial H, at a charge of +1", "interstitial Na, at a charge of +1", "interstitial Cu, at a charge of +1"], "about": "Each energy is against a site far from the fault, and is negative where the fault binds the guest. The fault is polar: in r²SCAN an electron's potential energy steps by −0.19 eV across it, as the height rises towards the cation face. So a positive guest lies 0.190 eV higher anywhere above the fault, until free carriers screen the step. Its energies are shifted to count from the crystal on the other side, with the repeated cell's own field taken out. Every method takes r²SCAN's step, so they agree more than they otherwise would. r²SCAN relaxed a member in the DFT code, with plane waves and PAW, and any other functional is a single point on that structure, scaled to its own volume but for HSE06 and TASK. No segregation energy has been checked against a measurement."}, {"for": ["interstitial He, neutral"], "about": "Each energy is against a site far from the fault, and is negative where the fault binds the guest. r²SCAN relaxed a member in the DFT code, with plane waves and PAW, and any other functional is a single point on that structure, scaled to its own volume but for HSE06 and TASK. No segregation energy has been checked against a measurement."}], "members": [{"member": "interstitial H, at a charge of +1", "r2SCAN": -0.006, "HSE06": -0.018, "PBEsol": 0.004}, {"member": "interstitial He, neutral", "r2SCAN": 0.384, "HSE06": 0.369, "PBEsol": 0.33}, {"member": "interstitial Na, at a charge of +1", "r2SCAN": 0.284, "HSE06": 0.242, "PBEsol": 0.286}, {"member": "interstitial Cu, at a charge of +1", "r2SCAN": -0.106, "HSE06": -0.16, "PBEsol": -0.086}], "agreement": {"margin": 0.01, "all methods": {"on_each_member's_sign": {"agree": 3, "disagree": 0, "too_close_to_tell": 1}, "on_each_pair's_order": {"agree": 6, "disagree": 0}}, "HSE06 against r2SCAN": {"on_each_member's_sign": {"agree": 3, "disagree": 0, "too_close_to_tell": 1}, "on_each_pair's_order": {"agree": 6, "disagree": 0}, "mean_difference": -0.0307, "mean_absolute_difference_as_percent_of_the_mean_size": 15.8, "mean_absolute_difference_in_changes_between_members_as_percent_of_their_mean_size": 8.7}, "PBEsol against r2SCAN": {"on_each_member's_sign": {"agree": 3, "disagree": 0, "too_close_to_tell": 1}, "on_each_pair's_order": {"agree": 6, "disagree": 0}, "mean_difference": -0.0055, "mean_absolute_difference_as_percent_of_the_mean_size": 11.0, "mean_absolute_difference_in_changes_between_members_as_percent_of_their_mean_size": 13.1}}}]}